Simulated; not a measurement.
{"formula": "Y6Ru5Ga", "space_group": "Immm", "property": "orbital make-up of the electronic states", "method": {"name": "r²SCAN, with Löwdin's projections of the states", "program": "our DFT code", "known_error": "In our tests on 61 crystals, our DFT code and VASP agreed within 0.05 eV on a centre and 1 point on a share nine times in ten, but another choice of orbitals often changes a share by 10 to 60% of itself, and typically moves a centre by 0.1 eV, or by 0.3 for an early metal's d and 0.7 for a metal's p."}, "notes": ["Our DFT code projects the states on free atoms' orbitals, made orthogonal by Löwdin's method, and our own script averages over energy, so counts and shares are approximate.", "A shell's centre is the mean energy of the middle 80% of its filled states, over all its element's atoms, and its marks are the means around their 10% and 90% points. Its count includes its share of the bonds, so a formally empty shell has one too.", "Energies are from the Fermi level, and states are counted down to −12 eV, or −17 for Y 4d, Ga 4s and Ga 4p. A shell may have gaps between its marks, so its centre is a mean and needn't be a level. Weight in a distant band can pull a mark far out, and the centre too.", "Densities of states are of both spins, and are converged to about 5%, except beside narrow peaks and in dips. Those at the Fermi level are averaged over about 0.1 eV, so beside a steep edge they take in its tail.", "The rest of the states lies in shells that aren't named, such as most elements' outer s, or in no orbital, as between the atoms. Most metals' empty p shells aren't projected on, so their neighbours' counts and shares take in part of that weight.", "The d shell of Y is wide enough to take in part of the neighbours' states, so its weight in the filled states and at the Fermi level can be too high."], "structure": {"cell": {"a": 4.83, "b": 6.871, "c": 14.483}, "sites": [["Y", "4g", 0, 0.2386, 0], ["Y", "8l", 0, 0.2553, 0.3293], ["Ru", "2b", 0, 0.5, 0.5], ["Ru", "4i", 0, 0, 0.1668], ["Ru", "4j", 0.5, 0, 0.336], ["Ga", "2c", 0.5, 0.5, 0]], "relaxed_in": "r²SCAN", "starting_structure": "a guess, made by putting other elements into another crystal's structure, and relaxing or resizing it with learned potentials"}, "values": {"filled_shells": {"Y 4d": {"electrons_per_atom": 2.0, "centre_eV": -1.88, "lower_mark_eV": -3.3, "upper_mark_eV": -0.6}, "Ru 4d": {"electrons_per_atom": 7.5, "centre_eV": -1.54, "lower_mark_eV": -2.7, "upper_mark_eV": -0.7}, "Ga 4s": {"electrons_per_atom": 1.2, "centre_eV": -6.46, "lower_mark_eV": -6.9, "upper_mark_eV": -3.1}, "Ga 4p": {"electrons_per_atom": 2.2, "centre_eV": -2.03, "lower_mark_eV": -3.5, "upper_mark_eV": -0.5}}, "states_at_the_fermi_level_per_eV_per_atom": 0.34, "mean_states_per_eV_per_atom_in_ranges_from_the_fermi_level": {"−1.5 to 0 eV": 1.47, "−0.3 to 0 eV": 0.48, "0 to 0.3 eV": 0.33, "0 to 1.5 eV": 0.44}, "shares_at_the_fermi_level_percent": {"Ru 4d": 38, "Y 4d": 35, "Ga 4p": 7, "Ga 4s": 1, "the rest": 20}, "states_at_the_fermi_level_per_eV_per_atom_of_its_element": {"Y 4d": 0.23, "Ru 4d": 0.3, "Ga 4s": 0.035, "Ga 4p": 0.28}}, "ground_state": {"method": "r²SCAN", "program": "our DFT code", "energy_above_hull_meV_per_atom": 22, "magnetic_order": "none"}, "notes_on_the_results": {"notes": ["Within 1.5 eV of the Fermi level the density of states, per eV and atom and averaged over about 0.1 eV, is highest (2.77) at −1.45 eV. It stays above half of that from −1.83 to −0.68 eV, which reaches beyond those 1.5 eV. Within 1.5 eV of the Fermi level it is lowest (0.32) at +0.10 eV."]}, "run_times": {"this_property": ["Our DFT code, r²SCAN single point with density of states (12 atoms, 8×8×8 k-mesh, 14×14×14 k-mesh for the density of states): 56 s on 16 vCPUs (AMD EPYC)."]}}